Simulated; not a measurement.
{"formula": "Fr2AgBiBr6", "space_group": "Fm-3m", "property": "band gap", "method": {"name": "HSE06, without phonons or spin–orbit coupling, but for the values that name the coupling", "program": "dft", "known_error": "In our tests on 56 compounds of Tl, Pb or Bi, HSE06 without spin–orbit coupling missed the measured gap by 0.5 eV on average, and was usually too wide."}, "notes": ["HSE06's band edges were sought on its k-mesh, at points where the ground state's bands lie at or near their edges, and where its own levels pointed to a narrower gap. So a place that symmetry doesn't fix is usually taken from those bands, and is only rough.", "The change that spin–orbit coupling makes to the gap is from HSE06 made self-consistent with it.", "In our tests on 16 gaps under 4 eV, HSE06 with the coupling was 0.2 eV narrower than measured on average, and it can be 1 eV narrower in an ionic crystal.", "Coordinates of k are in the reciprocal axes of the conventional cell.", "The remaining notes are on the crystal's structure and ground state.", "Nearly all the compounds of Fr from which the hull is built are copies of like elements' compounds, so a missing competing phase is likelier than usual."], "structure": {"cell": {"a": 11.269}, "sites": [["Fr", "8c", 0.25, 0.25, 0.25], ["Ag", "4a", 0, 0, 0], ["Bi", "4b", 0.5, 0.5, 0.5], ["Br", "24e", 0.2475, 0, 0]], "relaxed_in": "r²SCAN+rVV10", "starting_structure": "a guess, made by putting other elements into another crystal's structure, with its cell estimated from like compounds, by learned potentials and a fit to DFT's volumes"}, "values": {"band_gap_eV": 2.09, "gap_type": "indirect", "valence_top_at": "X", "conduction_bottom_at": "L", "least_direct_gap_eV": 3.2, "least_direct_gap_at": "near k = (0.74, 0.48, 0.28)", "band_gap_with_spin_orbit_eV": 1.76, "least_direct_gap_with_spin_orbit_eV": 2.38}, "ground_state": {"method": "r²SCAN+rVV10", "program": "dft", "energy_above_hull_meV_per_atom": 0, "band_gap_eV": 1.61, "band_gap_with_spin_orbit_eV": 1.33, "magnetic_order": "none"}, "run_times": {"this_property": ["HSE06 single point with band energies, 2 runs (10 atoms): 9 s (3×3×3 k-mesh, bands at 4 k-points) and 9 s (16 k-points, bands at 2 k-points) on 16 vCPUs (AMD EPYC).", "HSE06+SOC single point with band energies (10 atoms, 16 k-points, bands at 2 k-points): 4.5 min on 32 vCPUs (Intel Xeon).", "Together these used 2.5 vCPU-hours."]}}